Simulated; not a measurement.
{"series": "Adsorption of aromatic rings on Ru(0001), with a quarter layer of O in hcp hollows (2×2)", "what_changes": "the ring", "about": "These values are gathered from the members' own records, and the series may have further members that aren't given here. A pair of members is compared in the methods that have both. The methods disagree on it if two put it in opposite orders, each by more than any stated margin, and it's otherwise too close to tell if one is within that margin. Signs are counted likewise. A percentage is null where the mean size is within the margin. Agreement between methods doesn't show that they're right.", "quantities": [{"quantity": "adsorption energy, in eV", "methods_and_checks": ["Plane-wave PAW DFT, with one adsorbate in a periodic slab's cell. A learned potential proposed the poses, r²SCAN+rVV10 relaxed the best, and the other functionals took its lowest structure, which they relaxed again on metals and left as it was elsewhere, so another form may be lower in them. Each value is for the lowest structure found in which the adsorbate stays whole, counted from the clean slab and the free adsorbate, and is negative for binding. A member that reacted in every start, or in effect in its lowest structure, is missing. Reactions weren't searched for and no barrier was calculated, so a member with no remark on a lower product may be only metastable too. Members can also differ in their cell, as each one's coverage shows, and unlike surfaces in their slab's thickness and in how fully they're ended."], "members": [{"member": "C6H6", "note": "1.0 per nm²; C bonded to the surface's Ru at 2.21 Å; its class is unchecked against measurements", "r²SCAN+rVV10": -1.16, "rev-vdW-DF2": -0.92, "vdW-DF2": -0.52}, {"member": "pyridine", "note": "1.0 per nm²; N bonded to the surface's Ru at 2.21 Å; its class is unchecked against measurements", "r²SCAN+rVV10": -1.59, "rev-vdW-DF2": -1.42, "vdW-DF2": -1.12}, {"member": "thiophene", "note": "1.0 per nm²; S bonded to the surface's Ru at 2.34 Å, with 1 S–C bond much stretched, with 2 Ru–O bonds of the slab opened; its class is unchecked against measurements; its own record has a doubt", "r²SCAN+rVV10": -1.74, "rev-vdW-DF2": -1.6}, {"member": "imidazole", "note": "1.0 per nm²; N bonded to the surface's Ru at 2.17 Å; its class is unchecked against measurements", "r²SCAN+rVV10": -1.76, "rev-vdW-DF2": -1.59, "vdW-DF2": -1.29}, {"member": "triazole", "note": "1.0 per nm²; N bonded to the surface's Ru at 2.14 Å, hydrogen-bonded; its class is unchecked against measurements", "r²SCAN+rVV10": -1.8, "rev-vdW-DF2": -1.61, "vdW-DF2": -1.29}, {"member": "benzotriazole", "note": "1.0 per nm²; N bonded to the surface's Ru at 2.05 Å; its class is unchecked against measurements", "r²SCAN+rVV10": -1.91, "rev-vdW-DF2": -1.73, "vdW-DF2": -1.08}], "agreement": {"margin": 0.05, "all methods": {"on_each_member's_sign": {"agree": 6, "disagree": 0}, "on_each_pair's_order": {"agree": 9, "disagree": 2, "too_close_to_tell": 4}}, "rev-vdW-DF2 against r²SCAN+rVV10": {"on_each_member's_sign": {"agree": 6, "disagree": 0}, "on_each_pair's_order": {"agree": 12, "disagree": 0, "too_close_to_tell": 3}, "mean_difference": 0.182, "mean_absolute_difference_as_percent_of_the_mean_size": 10.9, "mean_absolute_difference_in_changes_between_members_as_percent_of_their_mean_size": 13.0}, "vdW-DF2 against r²SCAN+rVV10": {"on_each_member's_sign": {"agree": 5, "disagree": 0}, "on_each_pair's_order": {"agree": 6, "disagree": 2, "too_close_to_tell": 2}, "mean_difference": 0.584, "mean_absolute_difference_as_percent_of_the_mean_size": 35.5, "mean_absolute_difference_in_changes_between_members_as_percent_of_their_mean_size": 52.0}}}]}